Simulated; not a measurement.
{"reaction": "MnCp2 + Al(CH3)3 → Mn(CH3)Cp + Al(CH3)2Cp", "what": "Exchange of ligands in the gas: Cp on Mn changes places with CH3 on the Al of Al(CH3)3.", "abbreviations": {"Cp": "cyclopentadienyl, C5H5"}, "about": "One reaction of two uncharged molecules in the gas. The first is a precursor for atomic layer or chemical vapour deposition, a fragment of one or the product of its earlier exchanges, and the other a co-reactant, etchant, by-product or radical that it may meet. Such reactions run where doses overlap, and are only analogues of those on a surface. The reaction was listed by rule, so the same pair may react faster in another way, and its molecules may never have been made. Each is taken as a monomer, though some, such as BH3 and many of Al's, dimerise. Formulas show which atoms are joined, and no multiple bonds.", "method": {"program": "PySCF 2.15.1, in Gaussian basis sets with density fitting. Elements beyond Kr have scalar-relativistic core potentials, and lighter ones no relativity.", "search": "The learned potential OrbMol-v2 searched each molecule's shapes, conformers and spins. It sought the path from random guesses with the bonds half made, and by drawing the free molecules together, and followed each saddle down on both sides. Isomers of one complex are taken to interconvert freely.", "structures": "The lowest few forms of each molecule and the lowest path's saddles were relaxed in ωB97X-D3(BJ), in def2-TZVP with def2-SVP on C and H. So were that path's intermediates, and the reactants' complex and the deepest one where the potential binds them by over 34 kJ/mol, in one whole spin. That functional also gave the harmonic vibrations (by finite differences), the dipoles, the Mayer bond orders and the Hirshfeld charges, whose free atoms are spherical, spin-restricted Hartree–Fock ones.", "energies": "Single points on those structures in def2-TZVPD, with no counterpoise correction. ωB97M-V is the main method, and each molecule has the spin that is lowest in it. Open shells are unrestricted, and so is a singlet saddle, pair's complex or molecule with a partly filled d shell, where ωB97X-D3(BJ) finds that lower. Those states were tested for stability only in that functional, from which the others start. The d⁰ molecules of Cr, Ru and Os were tested too, unless a doubt says otherwise, but are taken as open shells only where all four functionals prefer that by 8 kJ/mol or more, since exact exchange favours it. Other singlet molecules are restricted and untested. r²SCAN has no exact exchange, and usually puts barriers too low. Spin–orbit coupling is left out, but for the levels of free O, OH and halogen atoms, which are from separate first-order PBE0 runs in our DFT code.", "thermal_terms": "Ideal gases at 1 bar, of rigid rotors with unscaled harmonic vibrations, each in one conformer. The entropy of modes under about 100 cm⁻¹ is damped by Grimme's formula. All the methods share these terms.", "rates": "Transition-state theory from the free reactants over each saddle, with Eckart's tunnelling. That is in series with their meeting, as hard spheres 5 Å across, and with the products' parting, by detailed balance with such a meeting (or for a single product, with its falling apart at kT/h). They're forward rates, in the limit of high pressure, with any complex in a steady state. An error of 10 kJ/mol changes one eightfold at 300 °C. The shared entropies' error can be tenfold too, and isn't in the spread."}, "known_errors": ["Against measurements on small molecules, ωB97M-V missed three of our five marks. Its reaction enthalpies are off by 7 kJ/mol on average (8%) in 27 cases with no transition metal, which passed, and by 20 (24%) in 14 with one, which missed. Its 16 rates of abstraction are off threefold on average, which passed. Its 12 other rates are off twentyfold, and their changes between like cases by 106%, which missed. The worst are its only two of transition metals: Ti(NMe2)4 with NH3 is ten million times too slow, for no known reason, and Fe(CO)4 with H2, which changes spin, 20,000 times too fast. Its 20 activation energies are off by 7 kJ/mol (42%), which missed. In that order CCSD(T), which lacks that Ti case, is off by 6%, 16%, elevenfold, eightfold and 21%. Four more cases have no calculated rate. Nearly all the rates are of silanes and germanes, and none is of Mo, W, Ru, Rh or Ir, nor of an exchange between centres, a silylation, an addition to an oxo or a transfer of O.", "In 47 random cases with a rate, most of them small, a separate search from other random starts gave one over ten times higher in 1 (2%), by 300,000 times, and over ten times lower in 2.", "DFT refines only the potential's lowest saddle for a stage, unless that fails. "], "molecules": {"MnCp2": {"spin": "sextet", "other_spins_over_it_kJ_mol": {"doublet": {"ωB97M-V": 12.3, "PW6B95-D3(BJ)": 16.5, "PBE0-D3(BJ)": 40.4, "r²SCAN-D4": -11.2}}, "reacting_bonds": ["Mn–C 2.39 Å, order 0.28; summed over that group's 5 donor atoms, 1.41"], "charges_e": ["Mn +0.37"], "dipole_D": 0.06, "symmetry_number": 10}, "Al(CH3)3": {"spin": "singlet", "reacting_bonds": ["Al–C 1.96 Å, order 1.05"], "dipole_D": 0.01, "symmetry_number": 6}, "Mn(CH3)Cp": {"spin": "sextet", "reacting_bonds": ["Mn–C 2.06 Å, order 1.02"], "charges_e": ["Mn +0.41"], "dipole_D": 0.77, "symmetry_number": 5}, "Al(CH3)2Cp": {"spin": "singlet", "reacting_bonds": ["Al–C 2.26 Å, order 0.42; summed over that group's 5 donor atoms, 1.88"], "charges_e": ["Al +0.50"], "dipole_D": 0.93, "symmetry_number": 1}}, "reaction_enthalpy_at_298_K_kJ_mol": {"ωB97M-V": 59.6, "PW6B95-D3(BJ)": 52.6, "PBE0-D3(BJ)": 48.9, "r²SCAN-D4": 49.0, "range": "10.7 kJ/mol, 20% of their mean size", "signs": "agree"}, "of_which_zero_point_kJ_mol": 2.8, "reaction_entropy_at_298_K_J_mol_K": 3.5, "ωB97M-V_reaction_free_energy_at_1_bar_kJ_mol": {"100 °C": 58.1, "200 °C": 57.3, "300 °C": 56.5, "400 °C": 55.7}, "paths": [{"whole_spin": "sextet", "tries": 80, "path": "The lowest found. A lower one may exist.", "stages": [{"no_barrier": "On the potential the free reactants can fall together into an intermediate with both the old and the new bonds with no barrier. ωB97X-D3(BJ) single points at 20 places on that approach, from +8 to -78 kJ/mol over those molecules in their lowest spins, show none over 4 kJ/mol, though one between two of them wouldn't show, and that functional and basis tend to bind more than ωB97M-V does."}, {"no_barrier": "On the potential the free products can fall together into an intermediate with both the old and the new bonds with no barrier. ωB97X-D3(BJ) single points at 21 places on that approach, from +5 to -138 kJ/mol over those molecules in their lowest spins, show none over 4 kJ/mol, though one between two of them wouldn't show, and that functional and basis tend to bind more than ωB97M-V does."}], "lowest_complexes_found": [{"what": "an intermediate with both the old and the new bonds", "enthalpy_over_the_free_reactants_at_298_K_kJ_mol": {"ωB97M-V": -41.5, "PW6B95-D3(BJ)": -46.1, "PBE0-D3(BJ)": -51.2, "r²SCAN-D4": -52.5, "range": "11.0 kJ/mol, 23% of their mean size", "signs": "agree"}, "entropy_at_298_K_J_mol_K": -184.5, "parting": ["Mn–C 2.44 Å, order 0.30; summed over that group's 5 donor atoms, 0.59", "Al–C 2.05 Å, order 0.72"], "forming": ["Mn–C 2.36 Å, order 0.40", "Al–C 2.14 Å, order 0.55; summed over that group's 5 donor atoms, 0.80"], "other_bonds_between_the_two": ["Mn–Al 2.63 Å, order 0.18", "Mn–C 2.58 Å, order 0.26"], "charge_on_the_first_reactants_atoms_e": 0.06, "spin_on_them": 4.81}]}], "rates": {"no_saddle": "The methods enter only by the reaction's free energy, so their agreement says nothing of the rate's error.", "°C": [100, 200, 300, 400], "log10_rate_constant_cm3_per_molecule_and_s": {"ωB97M-V": [-17.7, -15.8, -14.6, -13.8], "PW6B95-D3(BJ)": [-16.7, -15.1, -14.0, -13.2], "PBE0-D3(BJ)": [-16.2, -14.7, -13.6, -12.9], "r²SCAN-D4": [-16.2, -14.7, -13.7, -12.9], "range": [1.5, 1.1, 1.0, 0.9]}, "ωB97M-V_log10_chance_per_collision": [-8.2, -6.4, -5.2, -4.4], "ωB97M-V_limited_at_300_°C_by": "the products' parting, so this is only a ceiling, and the need to line up can make the real rate far lower"}, "doubts": ["Some of these results are doubtful; see the notes after them."], "notes_on_the_results": {"doubts": ["MnCp2 is lower as a doublet in r²SCAN-D4 (11 kJ/mol), but every method's values are for the sextet."]}, "run_times": ["search over shapes, conformers and spins, with the learned potential OrbMol-v2, 4 runs (13 to 21 atoms): 26 to 201 s each on 4 vCPUs (AMD EPYC).", "ωB97X-D3(BJ) relaxations and vibrations, and single points in four functionals, in PySCF, 3 runs (15 to 21 atoms): 802 to 6,559 s each on 8 vCPUs (AMD EPYC).", "ωB97X-D3(BJ) relaxations and vibrations, and single points in four functionals, in PySCF (13 atoms): 320 s on 4 vCPUs (AMD EPYC).", "search for a reaction's path, with the learned potential OrbMol-v2 (34 atoms): 1,030 s on 16 vCPUs (Intel Xeon).", "ωB97X-D3(BJ) single points along a path, in PySCF, 2 runs (34 atoms): 2,271 to 4,200 s each on 16 vCPUs (AMD EPYC).", "ωB97X-D3(BJ) relaxation of a complex, its vibrations, and single points in four functionals, in PySCF, 2 runs (34 atoms): 9,500 to 15,310 s each on 16 vCPUs (AMD EPYC)."]}